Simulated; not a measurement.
{"property": "binding of a point defect to a dislocation", "host": "Al", "host_structure": "fcc", "dislocation": "1/2⟨110⟩ 60° dislocation", "burgers_vector": "1/2⟨110⟩, 2.84 Å long", "line": "⟨110⟩", "glide_plane": "{111}", "defect": "interstitial H", "series": ["Interstitials at the 1/2⟨110⟩ 60° dislocation in Al, by defect", "Interstitial H at the dislocations of Al, by dislocation", "Interstitial H at the 1/2⟨110⟩ 60° dislocation in fcc elements, by host"], "definition": "The defect's energy in the perfect crystal less that at its best place found at the core, each over the same cell without it, so that a positive value means attraction. The defect is defined by the atoms added and removed, and may take any shape.", "cell": "A periodic cell of 630 atoms, 8.5 Å long along the line, has two straight dislocations of opposite sign. Each lies 24 Å from the nearest other, and the cell was strained to cancel its mean normal stresses across the line, which leaves shear stresses of up to 0.4 GPa. Like dislocations repeat every 43 Å on a glide plane, which makes a split or spread core narrower than a lone one. One dislocation takes the defect.", "method": "Plane-wave PAW DFT in our DFT code, at 0 K, with no vibrations or spin–orbit coupling. Every run has a cutoff of 330 eV (the middle of its fade, and below the program's default for many elements) and Gaussian smearing of 0.25 eV. PBEsol relaxed the structures, at its own lattice. The values in r²SCAN and RPBE are single points on those, scaled to each one's own volume. Each supercell's energy follows our DFT code's search for lower electronic states, magnetic ones included. The reference is a perfect supercell of 243 atoms with the same length along the line. Forces are under 0.02 eV/Å, with the atoms over 11 Å across the line from the defect held, on a 1×1×2 k-mesh that is shifted by a quarter step. Half-shifted meshes of 2×2×7 and 3×3×7 in the two cells, run from the same moments with no new search, change PBEsol's binding by -0.02 eV, which is added to each method's value. They also decide between places within 0.08 eV.", "search": "At the core the learned potential PET-MAD made 72 relaxations, from unlike hollows and other places and from random leaps. DFT relaxed 4 structures: the lowest of those. The perfect crystal was searched likewise, with 3 in DFT.", "known_errors": "This kind of calculation narrowly missed its check against measurements. r²SCAN gave 9 of 13 bindings within a factor of 1.5 (median error 18%), while H in Al, N in Fe, O in Ta and Ag in Al were 36 to 70% too weak. Differences between like cases had 13 of 16 signs right, but a median error of 53%, where 50% was allowed. That covers only the hosts Al, Fe, Ni, Cu, Ag, Ta and W. In a test with embedded-atom potentials, this cell bound a vacancy 15% more strongly in Al and 26% more strongly in Cu than a cell over twice as wide. In 5 DFT repeats, a line at least half as long again changed the binding by 0.015 eV (3%) on average. In 11 random cases, a search twice as wide and from another seed changed none by over 0.03 eV (3%). On nine bindings in Al, Cu, Mo and W, eight of them in smaller cells, r²SCAN in VASP differed by 0.012 eV (2%) on average, and by at most 0.035 eV (9%). On 27 in Al, Nb and Ta it differed by 0.029 eV (4%) on average, and most for Fe, whose moments differed too: by 0.12 eV (14%) in Ta, and by 0.23 eV in Nb, where our DFT code found no binding. In 58 tests of r²SCAN, PBEsol and RPBE on small cells, these settings gave forces within 0.5% of those at 600 eV with the default cores.", "binding_energy_eV": {"PBEsol": 0.18, "r²SCAN": 0.21, "RPBE": 0.16}, "agreement": "All find attraction. They span 0.05 eV, or 27% of their mean size.", "by_place": {"about": "PBEsol's binding at each unlike place that it relaxed, on the relaxations' mesh, plus the finer meshes' change of the best place's binding. So the other rows can be 0.1 eV off.", "columns": ["x from the core's middle (Å)", "y", "the clean site's volume (% over the crystal's)", "nearest atoms", "binding (eV)"], "rows": [[-4.4, 0.9, 2.3, "4 Al at 1.86–2.09 Å", 0.18], [4.0, 0.7, 2.7, "3 Al at 1.83–1.90 Å", 0.15], [-3.6, 1.8, 5.0, "4 Al at 1.88–2.02 Å", 0.14], [-0.8, 0.8, 3.8, "4 Al at 1.86–2.09 Å", 0.11]]}, "structures_in_PBEsol": {"about": "Of the main states. Atoms are given in Å from the guest, with z along the line, and at the core y normal to {111}. The crystal's nearest neighbours are 2.84 Å apart. An interstitial's clean site is the six nearest atoms of the clean cell. A Löwdin charge depends on its basis, and suits only a comparison of the two places.", "clean_core": {"atoms_unlike_the_crystal's_by_common_neighbour_analysis_in_2.84_ang_of_line": {"hcp": 4, "other": 4}}, "at_the_core": {"ang_from_the_core's_middle": 4.5, "side": "on the glide plane", "clean_site's_Voronoi_volume_percent_over_the_crystal's": 2.3, "nearest_atoms": "4 Al at 1.86–2.09 Å", "host_atoms_that_moved_over_0.3_bonds": 0, "Lowdin_charge_e": -0.08, "moment_added_to_the_cell_muB": 0.0, "atoms": ["H 0.00 0.00 0.00", "Al -0.96 0.60 -1.48", "Al -0.95 0.62 1.49", "Al -0.60 -1.87 -0.08", "Al 2.03 0.50 -0.01", "Al 1.73 -1.91 1.31", "Al 1.73 -1.91 -1.52", "Al 0.96 2.76 -1.32", "Al 0.97 2.77 1.51", "Al -1.62 2.90 0.08", "Al -0.58 -1.78 2.76", "Al 1.80 0.49 2.82", "Al 1.79 0.49 -2.84", "Al -0.58 -1.78 -2.91", "Al -3.45 0.71 0.01", "Al -2.94 -1.64 1.36", "Al -2.94 -1.64 -1.47"]}, "in_the_perfect_crystal": {"nearest_atoms": "4 Al at 1.86–1.87 Å", "host_atoms_that_moved_over_0.3_bonds": 0, "Lowdin_charge_e": -0.1, "moment_added_to_the_cell_muB": 0.0, "atoms": ["H 0.00 0.00 0.00", "Al 0.88 -0.63 -1.51", "Al 0.88 -0.63 1.51", "Al 0.00 1.86 0.00", "Al -1.76 -0.63 0.00", "Al 0.00 1.73 -2.83", "Al 0.00 1.73 2.83", "Al 2.45 1.73 1.42", "Al 2.45 1.73 -1.42", "Al -2.45 1.73 1.41", "Al -2.45 1.73 -1.41", "Al -1.63 -0.59 2.83", "Al -1.63 -0.59 -2.83", "Al 3.27 -0.59 0.00", "Al -0.82 -2.89 -1.42", "Al -0.82 -2.89 1.42", "Al 1.64 -2.90 0.00"]}}, "run_times": ["PBEsol relaxation of the host alone in the dipole's cell, with a search for lower electronic states, in our DFT code (630 atoms): 513 s on 32 vCPUs (AMD EPYC).", "a search of a defect's sites and shapes, with the learned potential PET-MAD, 2 runs (243 to 630 atoms): 228 to 306 s each on 16 vCPUs (AMD EPYC).", "PBEsol relaxation of the defect in the dipole's cell, with a search for lower electronic states, in our DFT code, 4 runs (631 atoms): 478 to 842 s each on 32 vCPUs (AMD EPYC).", "PBEsol single point of the host alone in the dipole's cell, on a finer mesh, in our DFT code (630 atoms): 22 s on one H100.", "PBEsol single point of the defect in the dipole's cell, on a finer mesh, in our DFT code, 3 runs (631 atoms): 22 s each on one H100.", "r²SCAN single point of the defect in the dipole's cell, with a search for lower electronic states, in our DFT code (631 atoms): 770 s on 32 vCPUs (AMD EPYC).", "r²SCAN single point of the host alone in the dipole's cell, with a search for lower electronic states, in our DFT code (630 atoms): 591 s on 32 vCPUs (AMD EPYC).", "RPBE single point of the defect in the dipole's cell, with a search for lower electronic states, in our DFT code (631 atoms): 507 s on 32 vCPUs (AMD EPYC).", "RPBE single point of the host alone in the dipole's cell, with a search for lower electronic states, in our DFT code (630 atoms): 409 s on 32 vCPUs (AMD EPYC).", "PBEsol relaxation of the host alone in the perfect supercell, with a search for lower electronic states, in our DFT code (243 atoms): 136 s on 8 vCPUs (AMD EPYC).", "PBEsol relaxation of the defect in the perfect supercell, with a search for lower electronic states, in our DFT code, 3 runs (244 atoms): 146 to 205 s each on 8 vCPUs (AMD EPYC).", "PBEsol single point of the host alone in the perfect supercell, on a finer mesh, in our DFT code (243 atoms): 67 s on 32 vCPUs (AMD EPYC).", "PBEsol single point of the defect in the perfect supercell, on a finer mesh, in our DFT code, 2 runs (244 atoms): 105 to 134 s each on 32 vCPUs (AMD EPYC).", "r²SCAN single point of the defect in the perfect supercell, with a search for lower electronic states, in our DFT code (244 atoms): 247 s on 8 vCPUs (AMD EPYC).", "r²SCAN single point of the host alone in the perfect supercell, with a search for lower electronic states, in our DFT code (243 atoms): 176 s on 8 vCPUs (AMD EPYC).", "RPBE single point of the defect in the perfect supercell, with a search for lower electronic states, in our DFT code (244 atoms): 190 s on 8 vCPUs (AMD EPYC).", "RPBE single point of the host alone in the perfect supercell, with a search for lower electronic states, in our DFT code (243 atoms): 156 s on 8 vCPUs (AMD EPYC)."]}